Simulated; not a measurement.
{"material": "Pm-3m NiAl(111) on P2₁/m Zn₃Mo₂O₉(001)", "family": "metals on semiconductors and insulators", "design": {"substrate": "Zn3Mo2O9", "film": "NiAl", "fit": 1}, "method": "One abrupt interface between two stoichiometric slabs in vacuum, at 0 K, with the film strained to the substrate. Indices are on the axes of each space group's standard setting. Each crystal was relaxed beforehand in r²SCAN+rVV10 in VASP. The learned potential PET-MAD ranked its faces and endings, and with D3 chose the arrangement, and but for magnetic metals and some other magnets set the film's thinning and inner displacements and each slab's far face, which DFT holds as they are. r²SCAN+rVV10 in our DFT code (PAW, 480 eV, dipole correction) relaxed up to 6 Å on each side of the interface, and the same atoms of each slab alone, for up to three pairs of endings. The values are those of the pair with the highest work of separation less the cost of its two cuts, which is the potential's less what the bare slabs gain in DFT. Band edges are those of the unstrained bulk crystals in HSE06, plus any spin–orbit shift from r²SCAN in VASP, lined up by the atoms' potentials in each slab's middle, and followed to the interface along any field there.", "check_against_measurements": {"summary": "The barriers were compared with published measurements on 249 pairs, whatever face was measured and with a pair's two barriers related by its measured gap, and were 0.45 eV off for electrons and 0.53 for holes (root mean square), with the largest misses on wide gaps. Their differences between two substrates under one metal beat predicting none, though for electrons only narrowly without the gaps of over 5 eV, but those between two metals on one substrate didn't: they were 0.44 eV off against 0.38, though 70% of those measured at 0.2 eV or more had the right sign. The works were compared with those of 62 pairs, mostly from liquid drops on ceramics or glass and then raised by 28% (the median by which the solid metals' calculated surface energies exceed their liquids' measured surface tensions), and were 0.76 J/m² too high on average, most of all on nitrides, SiC and diamond, and their differences were worse than predicting none (1.04 against 0.54 J/m²). The dipole is unchecked. Where two metals' barriers were calculated to differ by 0.65 eV or more, the measured difference was typically a third of that, so a ranking of metals is the calculation's, and may not hold in real contacts. The 25 electron barriers that were calculated at 0.6 eV or less, with 1.5 eV or more for holes, were 0.5 eV too low on average. About a fifth of the library was added after this comparison: most of its magnets, ordered alloys and semimetals, every crystal of over 24 atoms, and those with Pr, Nd or a noble gas. Eleven electron barriers with those metals, seven of them Cr's, were then 0.77 eV off, or 0.43 without Cr on BN, which was 2.2 eV too low. Three more were stopped unfinished.", "properties": {"electron barrier": {"bar": "missed, with an error in a change of substrate of 0.63 eV, against a bar of 0.40 and 1.31 for predicting no change", "least_change_taken_as_resolved": "0.65 eV"}, "hole barrier": {"bar": "missed, with an error in a change of substrate of 0.80 eV, against a bar of 0.40 and 1.71 for predicting no change", "least_change_taken_as_resolved": "0.8 eV"}}, "failed": {"a barrier's change between two metals on one substrate": "an error of 0.44 eV, against a bar of 0.40 and 0.38 for predicting no change", "work of separation": "an error in a change of 1.04 J/m², against a bar of 0.45 and 0.54 for predicting no change"}}, "known_limit": "Against measurements of liquid metals on crystals with a gap, this method's works of separation did worse than predicting no change. They are those of ideal, clean faces, and can be many times the measured ones, above all on diamond, SiC and nitrides.", "warnings": ["Only those faces of Zn₃Mo₂O₉ that have small cells were tried, so it may have one of lower energy.", "Nothing tests how far the two crystals would react in time, or whether this interface could be grown. Other faces, endings or oxygen contents can give very different values."], "caution": "Some of these results are doubtful; see the notes after them.", "substrate": {"formula": "Zn3Mo2O9", "space_group": "P2_1/m", "lattice_lengths_A": [7.721, 7.091, 8.348], "face": "(001)", "cells_in_the_ending": 1, "outer_planes_before_relaxing": "O, Zn₂O₄ at 0.4 Å, Mo₂O at 0.9 Å, O₂ at 2.4 Å", "on_the_relaxed_bare_face": "each element's outermost atom lies at a depth of 0.0 Å for O, 0.5 Å for Zn and 0.8 Å for Mo", "hse06_gap_eV": 4.4, "r2scan_rvv10_gap_without_spin_orbit_coupling_eV": 3.17, "spin_orbit_coupling_included": true, "bare_ionisation_energy_eV": 7.6, "bare_electron_affinity_eV": 3.19}, "film": {"formula": "NiAl", "space_group": "Pm-3m", "lattice_lengths_A": [2.857, 2.857, 2.857], "face": "(111)", "cells_in_the_ending": 1, "outer_planes_before_relaxing": "Al, Ni at 0.8 Å, Al at 1.6 Å, Ni at 2.5 Å", "on_the_relaxed_bare_face": "each element's outermost atom lies at a depth of 0.0 Å for Al and 0.9 Å for Ni", "note": "The lattice lengths are the unstrained crystal's, and the bare levels the strained film's.", "bare_work_function_eV": 4.35}, "fit": "4 cells of NiAl(111) on 1 of Zn₃Mo₂O₉(001), with [1-21] along [010], in 54.8 Å² and 140 atoms; the film is strained by +1.3% and −4.5% in the plane and +0.9% along its normal", "values": {"electron_barrier_eV": 1.18, "hole_barrier_eV": 3.23, "work_of_separation_J_per_m2": 2.07, "shortest_distance_across_A": 1.79, "interface_dipole_eV": -0.02}, "standard_errors": {}, "definitions": {"electron_barrier_eV": "The substrate's conduction edge less the Fermi level.", "hole_barrier_eV": "The Fermi level less the substrate's valence edge.", "work_of_separation_J_per_m2": "The energy to part the interface into two relaxed slabs, with the film still strained.", "shortest_distance_across_A": "The shortest distance between an atom of the substrate and one of the film.", "interface_dipole_eV": "How far joining raises the film's levels against the substrate's, from where a common vacuum level puts them."}, "search": ["the learned potential PET-MAD, with D3's dispersion, relaxed 48 placings of 6 pairs of endings, and has a work of separation of 2.11 J/m² for this one", "Zn₃Mo₂O₉ ends, before relaxing and in one cell of its face, in O, Zn₂O₄ at 0.4 Å, Mo₂O at 0.9 Å, O₂ at 2.4 Å", "NiAl ends, before relaxing and in one cell of its face, in Al, Ni at 0.8 Å, Al at 1.6 Å, Ni at 2.5 Å"], "other_endings": ["in the same DFT with Zn₃Mo₂O₉ ending in Zn₂O₂, O at 1.2 Å, Zn₂O₄ at 1.6 Å, Mo₂O at 2.1 Å, which ranks 0.36 J/m² behind: electron barrier 1.39 eV, hole barrier 3.01 eV, dipole +0.06 eV and work of separation 1.71 J/m², with a bare ionisation energy of 7.30 eV for Zn₃Mo₂O₉ and Al–O nearest across (its joined cell's furthest atom, of Zn, moved 0.99 Å)", "in the same DFT with NiAl ending in Ni, Al at 0.8 Å, Ni at 1.6 Å, Al at 2.5 Å, which ranks 0.69 J/m² behind: electron barrier 0.99 eV, hole barrier 3.42 eV, dipole +0.28 eV and work of separation 1.39 J/m², with a bare work function of 4.47 eV for NiAl and Ni–O nearest across (its joined cell's furthest atom, of O, moved 1.05 Å)"], "bonding": "shortest distance across 1.79 Å (Al–O, the film's atom first); contacts within 1.17 times their covalent radii and 0.7 Å of both atoms' shortest: Al–O 9.1 per nm² at 1.79–1.88 Å, Ni–O 1.8 per nm² at 1.96 Å, Ni–Zn 3.7 per nm² at 2.40–2.46 Å, Ni–Mo 1.8 per nm² at 3.22 Å", "structure": {"cell_A": [[7.091, 0.0, 0.0], [0.0, 7.721, 0.0], [0.0, 0.0, 46.08]], "symbols": "O Zn Zn O O O O Zn O O Zn O Mo Mo O O O O Mo Mo O Zn O O Zn O O O O Zn Zn O O O O Zn O O Zn O Mo Mo O O O O Mo Mo O Zn O O Zn O O O O Zn Zn O O O O Zn O O Zn O Mo Mo O O O O Mo Mo O Zn O O Zn O O O Ni Al Ni Al Ni Al Ni Al Ni Al Ni Al Ni Al Ni Al Ni Al Ni Al Ni Al Ni Al Ni Al Ni Al Ni Al Ni Al Ni Al Ni Al Ni Al Ni Al Ni Al Ni Al Ni Al Ni Al Ni Al Ni Al Ni Al Ni Al", "substrate_atoms": 84, "positions_from_the_learned_potential_A": [[5.32, 3.38, 6.69], [3.54, 3.96, 6.84], [7.09, 3.96, 6.84], [1.77, 4.56, 6.76], [5.31, 0.16, 7.81], [0.33, 2.29, 8.12], [3.21, 2.29, 8.12], [5.32, 2.07, 8.12], [6.76, 5.46, 8.32], [3.87, 5.46, 8.33], [1.77, 5.65, 8.36], [1.77, 7.57, 8.52], [5.32, 6.41, 8.76], [1.77, 1.56, 8.86], [5.32, 2.2, 10.08], [1.77, 5.05, 10.24], [5.32, 6.8, 10.47], [1.77, 1.8, 10.59], [5.32, 2.43, 11.82], [1.77, 5.43, 11.95], [5.32, 4.16, 12.11], [5.32, 6.09, 12.29], [0.34, 6.39, 12.39], [3.21, 6.39, 12.39], [1.77, 1.99, 12.52], [6.75, 1.67, 12.56], [3.89, 1.67, 12.56], [1.77, 3.92, 12.86], [5.32, 7.02, 14.0], [3.55, 0.07, 14.04], [0.0, 0.07, 14.04], [1.77, 0.83, 14.09], [5.32, 3.94, 15.22], [0.34, 6.18, 15.52], [3.2, 6.18, 15.52], [5.32, 5.86, 15.56], [6.75, 1.47, 15.69], [3.89, 1.47, 15.69], [1.77, 1.77, 15.8], [1.77, 3.69, 15.97], [5.32, 2.43, 16.13], [1.77, 5.43, 16.26], [5.32, 6.0, 17.5], [1.77, 1.16, 17.66], [5.32, 2.8, 17.85], [1.77, 5.68, 18.0], [5.32, 6.25, 19.24], [1.77, 1.53, 19.37], [5.32, 0.27, 19.53], [5.32, 2.19, 19.7], [0.34, 2.49, 19.81], [3.21, 2.49, 19.81], [1.77, 5.82, 19.94], [6.75, 5.5, 19.98], [3.89, 5.5, 19.98], [1.77, 0.02, 20.28], [5.32, 3.13, 21.41], [3.55, 3.89, 21.46], [0.0, 3.89, 21.46], [1.77, 4.66, 21.51], [5.32, 0.04, 22.64], [0.36, 2.21, 23.01], [3.22, 2.21, 23.06], [5.32, 1.94, 22.91], [6.75, 5.32, 23.14], [3.88, 5.32, 23.2], [1.77, 5.56, 23.2], [1.76, 7.46, 23.51], [5.32, 6.28, 23.59], [1.77, 1.47, 23.78], [5.4, 2.82, 24.72], [1.71, 4.61, 24.96], [5.37, 6.73, 25.3], [1.74, 1.68, 25.55], [5.29, 2.9, 26.43], [1.78, 5.34, 26.54], [4.44, 4.43, 26.91], [4.87, 6.7, 27.16], [0.23, 6.13, 27.13], [2.82, 6.79, 26.57], [1.78, 0.93, 27.29], [6.96, 3.06, 27.12], [4.4, 1.41, 27.04], [2.24, 4.36, 28.07], [5.45, 2.82, 39.39], [4.21, 4.75, 38.87], [3.02, 2.82, 38.01], [5.33, 2.82, 37.12], [4.11, 4.75, 36.31], [2.9, 2.82, 35.5], [5.22, 2.82, 34.66], [4.0, 4.75, 33.83], [2.78, 2.81, 33.03], [5.11, 2.82, 32.27], [3.86, 4.77, 31.29], [2.67, 2.79, 30.54], [5.02, 2.83, 29.95], [3.96, 4.57, 28.77], [5.45, 6.68, 39.39], [4.21, 0.89, 38.87], [3.02, 6.68, 38.01], [5.33, 6.68, 37.12], [4.11, 0.89, 36.31], [2.9, 6.68, 35.5], [5.22, 6.68, 34.66], [4.0, 0.88, 33.84], [2.8, 6.68, 33.0], [5.11, 6.67, 32.16], [3.86, 0.86, 31.34], [2.67, 6.69, 30.46], [4.94, 6.67, 29.64], [3.99, 1.04, 28.84], [1.9, 4.75, 39.39], [0.67, 6.68, 38.87], [6.56, 4.75, 38.01], [1.78, 4.75, 37.12], [0.57, 6.68, 36.31], [6.44, 4.75, 35.5], [1.67, 4.75, 34.66], [0.46, 6.68, 33.82], [6.33, 4.76, 33.02], [1.56, 4.75, 32.2], [0.34, 6.69, 31.25], [6.22, 4.77, 30.49], [1.42, 4.74, 29.85], [0.11, 6.75, 28.83], [1.9, 0.89, 39.39], [0.67, 2.82, 38.87], [6.56, 0.89, 38.01], [1.78, 0.89, 37.12], [0.57, 2.82, 36.31], [6.44, 0.88, 35.5], [1.67, 0.88, 34.66], [0.45, 2.81, 33.83], [6.35, 0.87, 33.01], [1.56, 0.87, 32.16], [0.33, 2.8, 31.33], [6.21, 0.88, 30.51], [1.48, 0.9, 29.62], [0.17, 2.79, 28.9]], "relaxed_positions_A": [[5.32, 3.38, 6.69], [3.54, 3.96, 6.84], [7.09, 3.96, 6.84], [1.77, 4.56, 6.76], [5.31, 0.16, 7.81], [0.33, 2.29, 8.12], [3.21, 2.29, 8.12], [5.32, 2.07, 8.12], [6.76, 5.46, 8.32], [3.87, 5.46, 8.33], [1.77, 5.65, 8.36], [1.77, 7.57, 8.52], [5.32, 6.41, 8.76], [1.77, 1.56, 8.86], [5.32, 2.2, 10.08], [1.77, 5.05, 10.24], [5.32, 6.8, 10.47], [1.77, 1.8, 10.59], [5.32, 2.43, 11.82], [1.77, 5.43, 11.95], [5.32, 4.16, 12.11], [5.32, 6.09, 12.29], [0.34, 6.39, 12.39], [3.21, 6.39, 12.39], [1.77, 1.99, 12.52], [6.75, 1.67, 12.56], [3.89, 1.67, 12.56], [1.77, 3.92, 12.86], [5.32, 7.02, 14.0], [3.55, 0.07, 14.04], [0.0, 0.07, 14.04], [1.77, 0.83, 14.09], [5.32, 3.94, 15.22], [0.34, 6.18, 15.52], [3.2, 6.18, 15.52], [5.32, 5.86, 15.56], [6.75, 1.47, 15.69], [3.89, 1.47, 15.69], [1.77, 1.77, 15.8], [1.77, 3.69, 15.97], [5.32, 2.43, 16.13], [1.77, 5.43, 16.26], [5.32, 6.0, 17.5], [1.77, 1.16, 17.66], [5.32, 2.8, 17.85], [1.77, 5.68, 18.0], [5.32, 6.25, 19.24], [1.77, 1.53, 19.37], [5.32, 0.27, 19.53], [5.32, 2.19, 19.7], [0.34, 2.49, 19.81], [3.21, 2.49, 19.81], [1.77, 5.82, 19.94], [6.75, 5.5, 19.98], [3.89, 5.5, 19.98], [1.77, 0.02, 20.28], [5.32, 3.13, 21.41], [3.55, 3.89, 21.46], [0.0, 3.89, 21.46], [1.77, 4.66, 21.51], [5.32, 0.04, 22.64], [0.44, 2.23, 22.84], [3.3, 2.26, 23.12], [5.39, 1.97, 23.0], [6.72, 5.31, 23.15], [3.86, 5.28, 23.1], [1.76, 5.56, 23.22], [1.86, 7.48, 23.35], [5.27, 6.26, 23.54], [1.81, 1.48, 23.69], [5.77, 2.22, 24.92], [1.67, 4.57, 24.91], [5.21, 6.71, 25.23], [1.64, 1.59, 25.44], [5.41, 2.77, 26.55], [1.51, 5.15, 26.55], [4.56, 4.34, 26.8], [4.69, 6.71, 27.09], [0.12, 6.32, 26.97], [2.65, 6.58, 26.58], [1.79, 0.7, 27.14], [7.17, 3.48, 27.03], [4.18, 1.39, 27.0], [2.35, 4.3, 28.0], [5.48, 2.83, 39.29], [4.25, 4.76, 38.76], [3.05, 2.83, 37.9], [5.36, 2.83, 37.01], [4.14, 4.76, 36.2], [2.93, 2.83, 35.4], [5.25, 2.83, 34.55], [4.05, 4.76, 33.7], [2.86, 2.82, 32.88], [5.17, 2.84, 32.11], [3.91, 4.77, 31.11], [2.72, 2.81, 30.39], [5.09, 2.83, 29.76], [4.05, 4.61, 28.59], [5.48, 6.69, 39.29], [4.25, 0.9, 38.76], [3.05, 6.69, 37.9], [5.36, 6.69, 37.01], [4.14, 0.9, 36.2], [2.93, 6.69, 35.4], [5.25, 6.69, 34.55], [4.05, 0.9, 33.7], [2.87, 6.69, 32.87], [5.16, 6.68, 32.03], [3.93, 0.89, 31.18], [2.7, 6.71, 30.34], [4.94, 6.68, 29.54], [3.96, 1.03, 28.74], [1.94, 4.76, 39.29], [0.7, 6.69, 38.76], [6.6, 4.76, 37.9], [1.81, 4.76, 37.01], [0.6, 6.69, 36.2], [6.47, 4.76, 35.4], [1.71, 4.76, 34.55], [0.52, 6.69, 33.7], [6.41, 4.77, 32.89], [1.62, 4.76, 32.06], [0.4, 6.7, 31.12], [6.26, 4.78, 30.37], [1.45, 4.8, 29.68], [0.1, 6.78, 28.7], [1.94, 0.9, 39.29], [0.7, 2.83, 38.76], [6.6, 0.9, 37.9], [1.81, 0.9, 37.01], [0.6, 2.83, 36.2], [6.47, 0.9, 35.4], [1.71, 0.9, 34.55], [0.51, 2.83, 33.69], [6.41, 0.88, 32.88], [1.61, 0.9, 32.03], [0.37, 2.83, 31.1], [6.25, 0.87, 30.39], [1.5, 0.9, 29.52], [0.21, 2.73, 28.66]], "largest_force_eV_per_A": 0.223}, "notes_on_the_results": {"warnings": ["The joined cell has rearranged, moving an atom of O in Zn₃Mo₂O₉ by 2.0 Å, and another search could end elsewhere.", "The crystals have begun to react or mix, and the values include that. These atoms have lost at least half of their shortest bonds to their own crystal, and are bonded to the other: 2 O of Zn₃Mo₂O₉ (from Zn to Al)."]}, "run_times": ["structure search with the learned potential PET-MAD and D3 (140 atoms): 306 s on 16 vCPUs (Intel Xeon).", "r²SCAN+rVV10 potentials and edges of a bulk crystal in our DFT code (28 atoms): 9 s on 16 vCPUs (AMD EPYC).", "HSE06 band edges of a bulk crystal in our DFT code (28 atoms): 12 s on 60 vCPUs (AMD EPYC).", "r²SCAN+rVV10 relaxation of a slab in our DFT code, 7 runs (56 to 140 atoms): 32 to 712 s each on 16 vCPUs (AMD EPYC, Intel Xeon).", "r²SCAN+rVV10 single point of a slab in our DFT code, 7 runs (56 to 140 atoms): 46 to 422 s each on 16 vCPUs (AMD EPYC, Intel Xeon)."]}